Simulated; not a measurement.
{"series": "Diffusion of P in place of Si, with one Si vacancy, along grain boundaries of NiSi2 (fluorite)", "what_changes": "the boundary", "about": "These values are gathered from the members' own records, and the series may have further members that aren't given here. A pair of members is compared in the methods that have both. The methods disagree on it if two put it in opposite orders, each by more than any stated margin, and it's otherwise too close to tell if one is within that margin. Signs are counted likewise. A percentage is null where the mean size is within the margin. Agreement between methods doesn't show that they're right.", "quantities": [{"quantity": "migration barrier in the easiest direction, in eV", "methods_and_checks": ["r²SCAN forms and saddles in the DFT code, from a learned potential's search, with the other methods as single points on those structures, scaled to their own lattices. They're at 0 K, with one defect in a small periodic cell. Each migration barrier counts from the lowest state in its own cell, so a boundary that binds the mover can have a higher one than the crystal and still carry more. A migration barrier leaves out the cost of forming the defect. Antisites weren't sought beside a guest, while one of the host's own defects stands for any small group that was found with that atom less or more. Too few measurements could be compared to pass or fail our migration barriers in conducting compounds. The mean error of r²SCAN was 1.56 eV for 3 loosely measured activation energies of guests in films of TiN (205% of their size, with all of ours too high). Such measurements disagree widely, and a film may have open gaps between its grains. "], "members": [{"member": "Σ3 (111)[1-10] symmetric tilt boundary", "r²SCAN": 2.08, "PBEsol": 1.76, "RPBE": 1.58}, {"member": "Σ11 (113)[1-10] symmetric tilt boundary", "r²SCAN": 1.56, "PBEsol": 1.42, "RPBE": 1.28}, {"member": "Σ5 (310)[001] symmetric tilt boundary", "note": "At the boundary a lone Si vacancy's lowest form has antisites in r²SCAN. Those weren't sought systematically beside the guest, so the pair may be only metastable, and its values don't compare with that vacancy's.", "r²SCAN": 1.84, "PBEsol": 1.58, "RPBE": 1.6}, {"member": "Σ5 (210)[001] symmetric tilt boundary", "r²SCAN": 1.32, "PBEsol": 1.2, "RPBE": 1.15}], "agreement": {"margin": 0.05, "all methods": {"on_each_member's_sign": {"agree": 4, "disagree": 0}, "on_each_pair's_order": {"agree": 5, "disagree": 0, "too_close_to_tell": 1}}, "PBEsol against r²SCAN": {"on_each_member's_sign": {"agree": 4, "disagree": 0}, "on_each_pair's_order": {"agree": 6, "disagree": 0}, "mean_difference": -0.21, "mean_absolute_difference_as_percent_of_the_mean_size": 12.4, "mean_absolute_difference_in_changes_between_members_as_percent_of_their_mean_size": 28.1}, "RPBE against r²SCAN": {"on_each_member's_sign": {"agree": 4, "disagree": 0}, "on_each_pair's_order": {"agree": 5, "disagree": 0, "too_close_to_tell": 1}, "mean_difference": -0.298, "mean_absolute_difference_as_percent_of_the_mean_size": 17.5, "mean_absolute_difference_in_changes_between_members_as_percent_of_their_mean_size": 40.2}}}, {"quantity": "segregation energy of the lowest state, in eV (negative where it's bound)", "methods_and_checks": ["r²SCAN forms and saddles in the DFT code, from a learned potential's search, with the other methods as single points on those structures, scaled to their own lattices. They're at 0 K, with one defect in a small periodic cell. Each migration barrier counts from the lowest state in its own cell, so a boundary that binds the mover can have a higher one than the crystal and still carry more. A migration barrier leaves out the cost of forming the defect. Antisites weren't sought beside a guest, while one of the host's own defects stands for any small group that was found with that atom less or more. Too few measurements could be compared to pass or fail our migration barriers in conducting compounds. The mean error of r²SCAN was 1.56 eV for 3 loosely measured activation energies of guests in films of TiN (205% of their size, with all of ours too high). Such measurements disagree widely, and a film may have open gaps between its grains. "], "members": [{"member": "Σ3 (111)[1-10] symmetric tilt boundary", "r²SCAN": 0.34, "PBEsol": 0.25, "RPBE": 0.1}, {"member": "Σ11 (113)[1-10] symmetric tilt boundary", "r²SCAN": -0.85, "PBEsol": -0.85, "RPBE": -0.85}, {"member": "Σ5 (310)[001] symmetric tilt boundary", "note": "At the boundary a lone Si vacancy's lowest form has antisites in r²SCAN. Those weren't sought systematically beside the guest, so the pair may be only metastable, and its values don't compare with that vacancy's."}, {"member": "Σ5 (210)[001] symmetric tilt boundary", "r²SCAN": -0.6, "PBEsol": -0.56, "RPBE": -0.61}]}, {"quantity": "migration barrier in the easiest direction less the perfect crystal's, in eV", "methods_and_checks": ["r²SCAN forms and saddles in the DFT code, from a learned potential's search, with the other methods as single points on those structures, scaled to their own lattices. They're at 0 K, with one defect in a small periodic cell. Each migration barrier counts from the lowest state in its own cell, so a boundary that binds the mover can have a higher one than the crystal and still carry more. A migration barrier leaves out the cost of forming the defect. Antisites weren't sought beside a guest, while one of the host's own defects stands for any small group that was found with that atom less or more. Too few measurements could be compared to pass or fail our migration barriers in conducting compounds. The mean error of r²SCAN was 1.56 eV for 3 loosely measured activation energies of guests in films of TiN (205% of their size, with all of ours too high). Such measurements disagree widely, and a film may have open gaps between its grains. "], "members": [{"member": "Σ3 (111)[1-10] symmetric tilt boundary", "r²SCAN": 0.61, "PBEsol": 0.44, "RPBE": 0.29}, {"member": "Σ11 (113)[1-10] symmetric tilt boundary", "r²SCAN": 0.09, "PBEsol": 0.1, "RPBE": 0.0}, {"member": "Σ5 (310)[001] symmetric tilt boundary", "note": "At the boundary a lone Si vacancy's lowest form has antisites in r²SCAN. Those weren't sought systematically beside the guest, so the pair may be only metastable, and its values don't compare with that vacancy's.", "PBEsol": 0.26, "RPBE": 0.32}, {"member": "Σ5 (210)[001] symmetric tilt boundary", "r²SCAN": -0.16, "PBEsol": -0.12, "RPBE": -0.13}]}, {"quantity": "activation energy of that mover's dilute flux in the easiest direction less the perfect crystal's, in eV (with the segregation energy counted)", "methods_and_checks": ["r²SCAN forms and saddles in the DFT code, from a learned potential's search, with the other methods as single points on those structures, scaled to their own lattices. They're at 0 K, with one defect in a small periodic cell. Each migration barrier counts from the lowest state in its own cell, so a boundary that binds the mover can have a higher one than the crystal and still carry more. A migration barrier leaves out the cost of forming the defect. Antisites weren't sought beside a guest, while one of the host's own defects stands for any small group that was found with that atom less or more. Too few measurements could be compared to pass or fail our migration barriers in conducting compounds. The mean error of r²SCAN was 1.56 eV for 3 loosely measured activation energies of guests in films of TiN (205% of their size, with all of ours too high). Such measurements disagree widely, and a film may have open gaps between its grains. "], "members": [{"member": "Σ3 (111)[1-10] symmetric tilt boundary", "r²SCAN": 0.95, "PBEsol": 0.69, "RPBE": 0.39}, {"member": "Σ11 (113)[1-10] symmetric tilt boundary", "r²SCAN": -0.77, "RPBE": -0.85}, {"member": "Σ5 (310)[001] symmetric tilt boundary", "note": "At the boundary a lone Si vacancy's lowest form has antisites in r²SCAN. Those weren't sought systematically beside the guest, so the pair may be only metastable, and its values don't compare with that vacancy's."}, {"member": "Σ5 (210)[001] symmetric tilt boundary", "r²SCAN": -0.76, "PBEsol": -0.68, "RPBE": -0.74}]}]}